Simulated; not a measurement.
{"film": "amorphous In–Ga oxide (In:Ga = 1:5)", "defect": "an oxygen vacancy", "series": "Oxygen vacancies in amorphous In–Ga oxide (In:Ga = 1:5), from site to site", "method": "Plane-wave PAW DFT in our DFT code, at the one k-point (¼, ¼, ¼) and at the film's own fixed lattice. r²SCAN found the structures, with the middle of a smooth cutoff at 330 eV in the searches and then at 540 eV. HSE06, DD-PBE0 and HISS are single points at those structures, at 510 eV. DD-PBE0 has 1/ε∞ = 0.298 of exact exchange, by the film's calculated ε∞, and HISS is a double range-separated hybrid. An even number of electrons was relaxed without spin, and then tested for a lower magnetic state in r²SCAN, but in the hybrids only at saddles with a narrow gap. \"HSE06, relaxed\" is no single point, but has each structure converged again in HSE06. At each charge DFT relaxed starting structures about the site, and for a full shell that stayed there a learned potential proposed more. The lowest form at the site was taken, which needn't be the lowest in the cell. Where hops were searched, it then settled, step by step, into any lower minimum that it reaches with its electrons kept, either over less than 0.2 eV or, if that minimum is no hop away, by a way no higher than its lowest hop. Values are for the settled form unless they say otherwise. A vacancy lies at that O site of the perfect film which is left over when all O are matched to those by the least movement, so it can move while trapped electrons stay on some of the same metals. An ionised one often settles at another site, and its main level then includes that move. Annealing, which wasn't done, would let an ionised one find lower sites and the glass close up further about it, and so raise its levels. A hop moves an O or H by over 1.5 Å to another site, or changes what an H is bonded to. It keeps any trapped electrons at every minimum and saddle on its way, and in r²SCAN has a barrier back of at least 0.15 eV. Its barrier is r²SCAN's highest saddle over the start, with no zero-point energy or correction for images. Where it has several, those within 0.1 eV of that one were tested too, and some lower ones, as where its prefactor is large. Its rate adds the waiting time over any of them that lengthens the wait by a quarter or more in some method. An untested one may still be the slowest. A rate is along that one way, and counts no time in any minimum but the start. A hop's end may fall further. A single hop may be undone, so these aren't the activation energies of diffusion. Climbing-image nudged elastic bands (NEBs) ran towards the likeliest neighbouring minima. A saddle was sought at each hump, and any that converged was relaxed down both sides, until saddles, or NEBs with no hump, joined the two ends, or a few rounds had run. The lowest hops found are given, with each sort of end in turn. Rates are from harmonic transition-state theory with quantum modes and no thermal expansion, times Skodje and Truhlar's tunnelling factor for a parabolic barrier. A prefactor is one saddle's rate divided by exp(−barrier/kT), so it includes the zero-point energy, which the barrier leaves out. Every method's rate has r²SCAN's prefactor, in which any other mode within 15 cm⁻¹ of zero counts as 15. The modes are the whole cell's, at the lower cutoff. Structures and charges are r²SCAN's. In, Ga and Zn count as bonded to O within 2.65, 2.35 and 2.5 Å, and to H within 2.45, 2.2 and 2.25. A bond to O is broken or made if it passes that by 0.15 Å on both sides. Coordinates are in Å from the O, the vacant site, the H or the middle of two H.", "film's_making": "The film is modelled by 8 cubic, periodic and stoichiometric cells of 180 atoms, with no surface and no hydrogen of their own. A learned potential cooled each from a melt, at 10 K/ps from 1,900 to 700 K, at no pressure. r²SCAN relaxed the cells to zero pressure, though a cube keeps a shear stress of about 1 GPa, and aged them: it put a vacancy (neutral, and +2) or a proton at each O, or a hydride beside each metal atom, relaxed, undid that and relaxed again, and kept any form that was over 0.04 eV lower with no O–O or metal–metal bond. A wider search can still find lower ones. A sputtered or ALD film isn't made so, and its structure may differ.", "known_errors": "At 34 sites r²SCAN's search was repeated with twice the effort and another seed. Of their 50 lowest barriers, 37 stayed within 0.05 eV. The rest moved by a median of 24%, and three several-fold, mostly as the defect began in another form. At the full cutoff and with opposite finite differences, 12 hops' r²SCAN prefactors moved by 0.08 of a decade (root mean square; 20%), but the harmonic approximation itself wasn't tested. Converged again in cells eight times as large, in r²SCAN at the lower cutoff, 61 barriers moved by 0.10 eV (root mean square; 12% of their mean), and most where the defect rearranges the film widely. Nine more had saddles whose filled level lay over r²SCAN's conduction edge or within 0.3 eV of it, and at least four of those ionised. Even with their electrons kept at the defect, the nine fell by 25% on average (17% in HSE06 at those structures), and two by over 75%. At the same structures, 31 r²SCAN barriers differed in VASP by 0.05 eV (root mean square; 6%). Against the RPA at the same structures, 36 barriers of defects with H were on average 12% lower in r²SCAN, and 7 to 8% in HSE06 and DD-PBE0, while HISS's scattered by 12%. For 24 of bare vacancies, the root mean square difference was 5% in HSE06 and DD-PBE0, 10% in r²SCAN and 14% in HISS. ", "lab_check": "We found no measured barrier or rate that is known to be this defect's, so these values are unchecked. Models of films' anneals and transistors' drift that were built on like calculations have missed their tests against measurements.", "cell": {"atoms": "In12 Ga60 O108", "side_Å": 12.98, "film's_density_g/cm³": 5.5}, "site": "cell 2, site 84 (In2Ga2), an O that was chosen at random, apart from its cell's others", "charges": [{"charge": "+2", "start": {"vacant_O_site_in_the_perfect_film": {"its_metals_(and_how_many_O_each_has)": "Ga at 1.97 Å (6 O), In at 2.15 Å (6 O), In at 2.17 Å (6 O), Ga at 2.22 Å (5 O)", "Bader_charge_e": -1.31, "electron's_potential_energy_over_the_mean_at_O_eV": 0.22}}, "search": "14 relaxations at neighbouring places, 20 NEBs and 22 saddles", "hops": [{"hop": "the vacancy moves", "saddles_on_the_way": 2, "film's_change": {"furthest_move": "O by 1.96 Å", "move_over_0.5_Å": "4 O and 1 Ga", "bonds_broken": "3 Ga–O", "bonds_made": "1 In–O and 3 Ga–O"}, "saddle": {"its_unstable_mode_moves_most": "O", "moving_O's_metals": "Ga at 1.75 Å (4 O), In at 2.04 Å (5 O)", "atoms_within_3.5_Å_of_the_moving_O_xyz": "O 0.00 0.00 0.00; Ga -0.07 -1.73 -0.26; In 0.04 1.83 -0.90; O -0.78 2.05 1.13; Ga 0.40 0.98 2.28; O -0.94 -0.50 2.34; Ga 2.64 -0.75 0.78; O 1.57 -2.36 0.37; In -2.48 0.55 1.36; O 1.42 1.18 -2.32; O 0.44 -2.19 -2.01; O 1.85 -0.20 2.43; O 2.99 1.05 0.28; O -1.37 -2.95 0.04; Ga 3.03 0.77 -1.55; O -1.08 0.13 -3.32", "imaginary_wavenumber_cm⁻¹": 154}, "end": {"metals_about_the_emptied_site": "InGa3"}, "end_over_the_start_eV": {"r²SCAN": -0.73, "HSE06": -0.74, "DD-PBE0": -0.76, "HISS": -0.84, "HSE06, relaxed": -0.75}, "barrier_eV": {"r²SCAN": 0.3, "HSE06": 0.22, "DD-PBE0": 0.18, "HISS": 0.06, "HSE06, relaxed": 0.23}, "barrier's_range_across_methods": {"eV": 0.24, "percent_of_their_mean": 123}, "zero-point_change_eV": 0.02, "other_saddles_that_slow_it": [{"over_r²SCAN's_highest_eV": {"r²SCAN": -0.19, "HSE06": -0.12, "DD-PBE0": -0.07, "HISS": 0.06}, "imaginary_wavenumber_cm⁻¹": 54, "zero-point_change_eV": -0.01, "prefactor_THz": {"100 °C": 4.4, "250 °C": 4.4, "400 °C": 4.3}}], "rates": {"100 °C": {"prefactor_THz": 18.0, "log10_of_the_rate_per_second": {"r²SCAN": 9.2, "HSE06": 10.2, "DD-PBE0": 10.7, "HISS": 11.1, "HSE06, relaxed": 10.1}, "range_in_decades": 1.9}, "250 °C": {"prefactor_THz": 23.0, "log10_of_the_rate_per_second": {"r²SCAN": 10.4, "HSE06": 11.1, "DD-PBE0": 11.3, "HISS": 11.5, "HSE06, relaxed": 11.0}, "range_in_decades": 1.1}, "400 °C": {"prefactor_THz": 26.0, "log10_of_the_rate_per_second": {"r²SCAN": 11.1, "HSE06": 11.5, "DD-PBE0": 11.7, "HSE06, relaxed": 11.5}, "range_in_decades": 0.6}}, "notes": ["No rate is given where the highest saddle counted, with its zero-point energy, is under 2kT, or where it would pass kT/h, as the theory then fails.", "Its rates count the other saddle given too, while the barrier and the prefactor beside them are those of r²SCAN's highest alone. A height over it is from single points at both saddles, as the search left them, with spin tested only at a narrow gap. Relaxed HSE06 takes HSE06's."]}, {"hop": "the vacancy moves", "saddles_on_the_way": 2, "film's_change": {"furthest_move": "O by 1.85 Å", "move_over_0.5_Å": "3 O and 2 Ga", "bonds_broken": "2 Ga–O", "bonds_made": "1 In–O and 3 Ga–O"}, "saddle": {"its_unstable_mode_moves_most": "O", "moving_O's_metals": "Ga at 1.77 Å (4 O), Ga at 1.86 Å (4 O)", "atoms_within_3.5_Å_of_the_moving_O_xyz": "O 0.00 0.00 0.00; Ga 1.59 0.73 -0.24; Ga -1.24 -0.50 -1.28; O -1.04 -2.30 -0.52; Ga 0.95 -2.51 0.39; O 0.74 1.76 2.13; O 2.02 0.20 -2.03; O -2.87 0.19 -1.01; O -0.75 -0.27 -3.05; O 3.17 -0.15 0.25; In -0.90 2.79 1.27; O -2.64 -1.15 1.53; O 2.38 2.37 0.06", "imaginary_wavenumber_cm⁻¹": 178}, "end": {"metals_about_the_emptied_site": "Ga3"}, "end_over_the_start_eV": {"r²SCAN": -0.3, "HSE06": -0.25, "DD-PBE0": -0.23, "HISS": -0.18, "HSE06, relaxed": -0.25}, "barrier_eV": {"r²SCAN": 0.56, "HSE06": 0.56, "DD-PBE0": 0.56, "HISS": 0.58, "HSE06, relaxed": 0.55}, "barrier's_range_across_methods": {"eV": 0.02, "percent_of_their_mean": 4}, "zero-point_change_eV": 0.0, "rates": {"100 °C": {"prefactor_THz": 7.2, "log10_of_the_rate_per_second": {"r²SCAN": 5.3, "HSE06": 5.4, "DD-PBE0": 5.3, "HISS": 5.1, "HSE06, relaxed": 5.4}, "range_in_decades": 0.3}, "250 °C": {"prefactor_THz": 7.6, "log10_of_the_rate_per_second": {"r²SCAN": 7.5, "HSE06": 7.5, "DD-PBE0": 7.5, "HISS": 7.3, "HSE06, relaxed": 7.5}, "range_in_decades": 0.2}, "400 °C": {"prefactor_THz": 7.8, "log10_of_the_rate_per_second": {"r²SCAN": 8.7, "HSE06": 8.7, "DD-PBE0": 8.7, "HISS": 8.6, "HSE06, relaxed": 8.7}, "range_in_decades": 0.2}}}, {"hop": "the vacancy moves", "saddles_on_the_way": 3, "at_the_highest": "a rearrangement on the way", "film's_change": {"furthest_move": "O by 1.72 Å", "move_over_0.5_Å": "6 O, 3 Ga and 1 In", "bonds_broken": "2 In–O and 3 Ga–O", "bonds_made": "1 In–O and 5 Ga–O"}, "saddle": {"its_unstable_mode_moves_most": "O", "moving_O's_metals": "Ga at 1.84 Å (4 O), In at 2.30 Å (5 O), In at 2.31 Å (6 O)", "atoms_within_3.5_Å_of_the_moving_O_xyz": "O 0.00 0.00 0.00; Ga 0.24 -1.76 -0.49; In 0.87 1.38 1.62; In -1.85 1.40 -0.06; O -0.02 2.40 0.00; Ga 1.55 1.47 -1.13; O 1.48 -2.25 0.83; O 2.56 1.38 0.45; O -1.33 -2.66 -0.12; O 2.18 0.23 -2.30; O -3.24 -0.10 -0.13; Ga 1.06 -1.73 2.61; O 0.81 -2.46 -2.08; O 1.70 -0.04 2.89", "imaginary_wavenumber_cm⁻¹": 144}, "end": {"metals_about_the_emptied_site": "In2Ga2"}, "end_over_the_start_eV": {"r²SCAN": 0.32, "HSE06": 0.3, "DD-PBE0": 0.32, "HISS": 0.38, "HSE06, relaxed": 0.28}, "barrier_eV": {"r²SCAN": 0.69, "HSE06": 0.68, "DD-PBE0": 0.69, "HISS": 0.73, "HSE06, relaxed": 0.66}, "barrier's_range_across_methods": {"eV": 0.07, "percent_of_their_mean": 10}, "zero-point_change_eV": -0.01, "rates": {"100 °C": {"prefactor_THz": 21.0, "log10_of_the_rate_per_second": {"r²SCAN": 4.0, "HSE06": 4.2, "DD-PBE0": 4.0, "HISS": 3.5, "HSE06, relaxed": 4.4}, "range_in_decades": 0.9}, "250 °C": {"prefactor_THz": 22.0, "log10_of_the_rate_per_second": {"r²SCAN": 6.7, "HSE06": 6.8, "DD-PBE0": 6.7, "HISS": 6.3, "HSE06, relaxed": 7.0}, "range_in_decades": 0.6}, "400 °C": {"prefactor_THz": 23.0, "log10_of_the_rate_per_second": {"r²SCAN": 8.2, "HSE06": 8.3, "DD-PBE0": 8.2, "HISS": 7.9, "HSE06, relaxed": 8.4}, "range_in_decades": 0.5}}}]}, {"charge": "0", "start": {"vacant_O_site_in_the_perfect_film": {"its_metals_(and_how_many_O_each_has)": "Ga at 1.97 Å (6 O), In at 2.15 Å (6 O), In at 2.17 Å (6 O), Ga at 2.22 Å (5 O)", "Bader_charge_e": -1.31, "electron's_potential_energy_over_the_mean_at_O_eV": 0.22}, "trapped_electrons": {"of_the_highest_filled_level": "In with 4 O has 18% (and gains 0.53 e), In with 5 O has 17% (and gains 0.49 e)", "closest_of_those_metals": "In–In at 2.94 Å, against 3.26 in the perfect film"}}, "search": "15 relaxations at neighbouring places, 12 NEBs and 11 saddles", "ionising": "It can give electrons to the conduction band. In r²SCAN the lowest such way found has its top 1.17 eV over the start. That is only an upper bound, and has no rate, since the band lies well over its true edge at this k-point. That way is lower than any hop that was found at this charge, so in r²SCAN it would probably ionise first.", "hops": [{"hop": "the vacancy moves", "saddles_on_the_way": 1, "film's_change": {"furthest_move": "O by 2.85 Å", "move_over_0.5_Å": "1 O, 1 In and 1 Ga", "bonds_broken": "2 In–O and 1 Ga–O", "bonds_made": "3 In–O and 1 Ga–O"}, "saddle": {"its_unstable_mode_moves_most": "O", "moving_O's_metals": "Ga at 1.79 Å (4 O), In at 2.12 Å (5 O), In at 2.64 Å (6 O)", "atoms_within_3.5_Å_of_the_moving_O_xyz": "O 0.00 0.00 0.00; Ga 0.56 -1.57 -0.65; In 0.49 1.49 1.43; O -0.70 2.43 -0.07; In -2.30 1.00 -0.82; O 2.03 -1.87 0.56; O -1.08 1.00 -2.52; O -0.96 0.72 2.73; In -2.30 -1.93 0.27; O 0.87 -1.48 -2.50; O -0.93 -2.25 1.93; Ga 3.13 -0.47 0.87; O 2.29 0.42 2.38; O -3.32 -0.08 0.63; O 0.13 -3.42 -0.27", "imaginary_wavenumber_cm⁻¹": 181}, "end": {"trapped_electrons": {"of_the_highest_filled_level": "Ga with 3 O has 25% (and gains 0.73 e), In with 5 O has 16% (and gains 0.43 e)", "closest_of_those_metals": "Ga–In at 2.70 Å, against 3.28 in the perfect film"}, "metals_about_the_emptied_site": "In2Ga"}, "end_over_the_start_eV": {"r²SCAN": -0.47, "HSE06": -0.34, "DD-PBE0": -0.3, "HISS": -0.21, "HSE06, relaxed": -0.33}, "barrier_eV": {"r²SCAN": 1.68, "HSE06": 1.94, "DD-PBE0": 2.12, "HISS": 2.36, "HSE06, relaxed": 1.93}, "barrier's_range_across_methods": {"eV": 0.68, "percent_of_their_mean": 34}, "zero-point_change_eV": -0.07, "rates": {"100 °C": {"prefactor_THz": 420.0, "log10_of_the_rate_per_second": {"HSE06": -11.6, "DD-PBE0": -14.0, "HISS": -17.2, "HSE06, relaxed": -11.4}, "range_in_decades": 5.8}, "250 °C": {"prefactor_THz": 340.0, "log10_of_the_rate_per_second": {"HSE06": -4.2, "DD-PBE0": -5.9, "HISS": -8.2, "HSE06, relaxed": -4.1}, "range_in_decades": 4.1}, "400 °C": {"prefactor_THz": 310.0, "log10_of_the_rate_per_second": {"HSE06": -0.1, "DD-PBE0": -1.4, "HISS": -3.2, "HSE06, relaxed": 0.0}, "range_in_decades": 3.2}}, "notes": ["At the saddle, in r²SCAN, the highest filled level lies over the conduction edge or within 0.3 eV of it, so in a larger cell the band may take its electrons."]}]}], "note_on_the_runs": "A run of rough relaxations has up to four, with the time of all and the steps of the longest.", "run_times": ["rough r²SCAN relaxations of a search, in our DFT code, 8 runs (179 atoms): 493 to 789 s each on 4 vCPUs (AMD EPYC, Intel Xeon).", "rough r²SCAN bands, with their saddles and descents, in our DFT code, 32 runs (179 atoms): 313 to 4,506 s each on 4 vCPUs (AMD EPYC, Intel Xeon).", "r²SCAN saddle search and single point, in our DFT code, 5 runs (179 atoms): 465 to 2,031 s each on 8 vCPUs (Intel Xeon).", "single points in HSE06, DD-PBE0, HISS, with the search for lower states, in our DFT code, 8 runs (179 atoms): 39 to 193 s each on one H100.", "HSE06 saddle search and single point, in our DFT code, 4 runs (179 atoms): 33 to 47 s each on one H100.", "r²SCAN relaxation and single point, in our DFT code, 4 runs (179 atoms): 460 to 748 s each on 8 vCPUs (Intel Xeon).", "HSE06 relaxation and single point, in our DFT code, 4 runs (179 atoms): 24 to 28 s each on one H100.", "the whole cell's rough r²SCAN force constants, by finite differences, in our DFT code, 7 runs (179 atoms): 194 to 284 s each on one H100.", "single points in r²SCAN, HSE06, DD-PBE0, HISS, with the search for lower states, in our DFT code, 2 runs (179 atoms): 40 to 41 s each on one H100."]}